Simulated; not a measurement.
{"series": "Diffusion of Zr in place of Ti, with one Ti vacancy, along grain boundaries of TiSi2 (C54)", "what_changes": "the boundary", "about": "These values are gathered from the members' own records, and the series may have further members that aren't given here. A pair of members is compared in the methods that have both. The methods disagree on it if two put it in opposite orders, each by more than any stated margin, and it's otherwise too close to tell if one is within that margin. Signs are counted likewise. A percentage is null where the mean size is within the margin. Agreement between methods doesn't show that they're right.", "quantities": [{"quantity": "migration barrier in the easiest direction, in eV", "methods_and_checks": ["r²SCAN forms and saddles in the DFT code, from a learned potential's search, with the other methods as single points on those structures, scaled to their own lattices. They're at 0 K, with one defect in a small periodic cell. Each migration barrier counts from the lowest state in its own cell, so a boundary that binds the mover can have a higher one than the crystal and still carry more. A migration barrier leaves out the cost of forming the defect. Antisites weren't sought beside a guest, while one of the host's own defects stands for any small group that was found with that atom less or more. Too few measurements could be compared to pass or fail our migration barriers in conducting compounds. The mean error of r²SCAN was 1.56 eV for 3 loosely measured activation energies of guests in films of TiN (205% of their size, with all of ours too high). Such measurements disagree widely, and a film may have open gaps between its grains."], "members": [{"member": "(011) twin boundary", "r²SCAN": 4.11, "PBEsol": 4.1, "RPBE": 3.82}, {"member": "(131) twin boundary", "note": "For Zr in place of Ti, with one Ti vacancy, at the boundary: in this narrow cell it can travel through its periodic image, by a closed row of displaced atoms or by leaving a part of itself behind, which is no lone defect's route. Such forms, and the hops whose proposed paths do so, were set aside. At the boundary a lone Ti vacancy's lowest route passes through antisites in r²SCAN. Those weren't sought systematically beside the guest, so the guest's barrier may be too high, and its values don't compare with that vacancy's.", "r²SCAN": 4.57, "PBEsol": 4.5, "RPBE": 4.19}, {"member": "(113) twin boundary", "note": "For Zr in place of Ti, with one Ti vacancy, at the boundary: its highest hop along [1-10] moves 4 atoms at once, by 9.2 Å in all, in a cell only 8.3 Å wide, so its barrier may depend on that width. At the boundary a lone Ti vacancy's lowest route passes through antisites in r²SCAN. Those weren't sought systematically beside the guest, so the guest's barrier may be too high, and its values don't compare with that vacancy's.", "r²SCAN": 3.44, "PBEsol": 3.79, "RPBE": 3.41}], "agreement": {"margin": 0.05, "all methods": {"on_each_member's_sign": {"agree": 3, "disagree": 0}, "on_each_pair's_order": {"agree": 3, "disagree": 0}}, "PBEsol against r²SCAN": {"on_each_member's_sign": {"agree": 3, "disagree": 0}, "on_each_pair's_order": {"agree": 3, "disagree": 0}, "mean_difference": 0.09, "mean_absolute_difference_as_percent_of_the_mean_size": 3.5, "mean_absolute_difference_in_changes_between_members_as_percent_of_their_mean_size": 37.2}, "RPBE against r²SCAN": {"on_each_member's_sign": {"agree": 3, "disagree": 0}, "on_each_pair's_order": {"agree": 3, "disagree": 0}, "mean_difference": -0.233, "mean_absolute_difference_as_percent_of_the_mean_size": 5.8, "mean_absolute_difference_in_changes_between_members_as_percent_of_their_mean_size": 31.0}}}, {"quantity": "segregation energy of the lowest state, in eV (negative where it's bound)", "methods_and_checks": ["r²SCAN forms and saddles in the DFT code, from a learned potential's search, with the other methods as single points on those structures, scaled to their own lattices. They're at 0 K, with one defect in a small periodic cell. Each migration barrier counts from the lowest state in its own cell, so a boundary that binds the mover can have a higher one than the crystal and still carry more. A migration barrier leaves out the cost of forming the defect. Antisites weren't sought beside a guest, while one of the host's own defects stands for any small group that was found with that atom less or more. Too few measurements could be compared to pass or fail our migration barriers in conducting compounds. The mean error of r²SCAN was 1.56 eV for 3 loosely measured activation energies of guests in films of TiN (205% of their size, with all of ours too high). Such measurements disagree widely, and a film may have open gaps between its grains. "], "members": [{"member": "(011) twin boundary", "r²SCAN": -0.77, "PBEsol": -0.65, "RPBE": -0.63}, {"member": "(131) twin boundary", "note": "For Zr in place of Ti, with one Ti vacancy, at the boundary: in this narrow cell it can travel through its periodic image, by a closed row of displaced atoms or by leaving a part of itself behind, which is no lone defect's route. Such forms, and the hops whose proposed paths do so, were set aside. At the boundary a lone Ti vacancy's lowest route passes through antisites in r²SCAN. Those weren't sought systematically beside the guest, so the guest's barrier may be too high, and its values don't compare with that vacancy's.", "r²SCAN": -1.62, "PBEsol": -1.54, "RPBE": -1.44}, {"member": "(113) twin boundary", "note": "For Zr in place of Ti, with one Ti vacancy, at the boundary: its highest hop along [1-10] moves 4 atoms at once, by 9.2 Å in all, in a cell only 8.3 Å wide, so its barrier may depend on that width. At the boundary a lone Ti vacancy's lowest route passes through antisites in r²SCAN. Those weren't sought systematically beside the guest, so the guest's barrier may be too high, and its values don't compare with that vacancy's.", "r²SCAN": -2.27, "PBEsol": -2.17, "RPBE": -1.98}], "agreement": {"margin": 0.05, "all methods": {"on_each_member's_sign": {"agree": 3, "disagree": 0}, "on_each_pair's_order": {"agree": 3, "disagree": 0}}, "PBEsol against r²SCAN": {"on_each_member's_sign": {"agree": 3, "disagree": 0}, "on_each_pair's_order": {"agree": 3, "disagree": 0}, "mean_difference": 0.1, "mean_absolute_difference_as_percent_of_the_mean_size": 6.4, "mean_absolute_difference_in_changes_between_members_as_percent_of_their_mean_size": 2.7}, "RPBE against r²SCAN": {"on_each_member's_sign": {"agree": 3, "disagree": 0}, "on_each_pair's_order": {"agree": 3, "disagree": 0}, "mean_difference": 0.203, "mean_absolute_difference_as_percent_of_the_mean_size": 13.1, "mean_absolute_difference_in_changes_between_members_as_percent_of_their_mean_size": 10.0}}}, {"quantity": "migration barrier in the easiest direction less the perfect crystal's, in eV", "methods_and_checks": ["r²SCAN forms and saddles in the DFT code, from a learned potential's search, with the other methods as single points on those structures, scaled to their own lattices. They're at 0 K, with one defect in a small periodic cell. Each migration barrier counts from the lowest state in its own cell, so a boundary that binds the mover can have a higher one than the crystal and still carry more. A migration barrier leaves out the cost of forming the defect. Antisites weren't sought beside a guest, while one of the host's own defects stands for any small group that was found with that atom less or more. Too few measurements could be compared to pass or fail our migration barriers in conducting compounds. The mean error of r²SCAN was 1.56 eV for 3 loosely measured activation energies of guests in films of TiN (205% of their size, with all of ours too high). Such measurements disagree widely, and a film may have open gaps between its grains."], "members": [{"member": "(011) twin boundary", "r²SCAN": 0.21, "PBEsol": 0.21, "RPBE": 0.19}, {"member": "(131) twin boundary", "note": "For Zr in place of Ti, with one Ti vacancy, at the boundary: in this narrow cell it can travel through its periodic image, by a closed row of displaced atoms or by leaving a part of itself behind, which is no lone defect's route. Such forms, and the hops whose proposed paths do so, were set aside. At the boundary a lone Ti vacancy's lowest route passes through antisites in r²SCAN. Those weren't sought systematically beside the guest, so the guest's barrier may be too high, and its values don't compare with that vacancy's.", "r²SCAN": 0.66, "PBEsol": 0.61, "RPBE": 0.56}, {"member": "(113) twin boundary", "note": "For Zr in place of Ti, with one Ti vacancy, at the boundary: its highest hop along [1-10] moves 4 atoms at once, by 9.2 Å in all, in a cell only 8.3 Å wide, so its barrier may depend on that width. At the boundary a lone Ti vacancy's lowest route passes through antisites in r²SCAN. Those weren't sought systematically beside the guest, so the guest's barrier may be too high, and its values don't compare with that vacancy's.", "r²SCAN": -0.47, "PBEsol": -0.11, "RPBE": -0.22}], "agreement": {"margin": 0.05, "all methods": {"on_each_member's_sign": {"agree": 3, "disagree": 0}, "on_each_pair's_order": {"agree": 3, "disagree": 0}}, "PBEsol against r²SCAN": {"on_each_member's_sign": {"agree": 3, "disagree": 0}, "on_each_pair's_order": {"agree": 3, "disagree": 0}, "mean_difference": 0.103, "mean_absolute_difference_as_percent_of_the_mean_size": 30.6, "mean_absolute_difference_in_changes_between_members_as_percent_of_their_mean_size": 36.3}, "RPBE against r²SCAN": {"on_each_member's_sign": {"agree": 3, "disagree": 0}, "on_each_pair's_order": {"agree": 3, "disagree": 0}, "mean_difference": 0.0433, "mean_absolute_difference_as_percent_of_the_mean_size": 27.6, "mean_absolute_difference_in_changes_between_members_as_percent_of_their_mean_size": 31.0}}}, {"quantity": "activation energy of that mover's dilute flux in the easiest direction less the perfect crystal's, in eV (with the segregation energy counted)", "methods_and_checks": ["r²SCAN forms and saddles in the DFT code, from a learned potential's search, with the other methods as single points on those structures, scaled to their own lattices. They're at 0 K, with one defect in a small periodic cell. Each migration barrier counts from the lowest state in its own cell, so a boundary that binds the mover can have a higher one than the crystal and still carry more. A migration barrier leaves out the cost of forming the defect. Antisites weren't sought beside a guest, while one of the host's own defects stands for any small group that was found with that atom less or more. Too few measurements could be compared to pass or fail our migration barriers in conducting compounds. The mean error of r²SCAN was 1.56 eV for 3 loosely measured activation energies of guests in films of TiN (205% of their size, with all of ours too high). Such measurements disagree widely, and a film may have open gaps between its grains. "], "members": [{"member": "(011) twin boundary", "r²SCAN": -0.56, "PBEsol": -0.44, "RPBE": -0.44}, {"member": "(131) twin boundary", "note": "For Zr in place of Ti, with one Ti vacancy, at the boundary: in this narrow cell it can travel through its periodic image, by a closed row of displaced atoms or by leaving a part of itself behind, which is no lone defect's route. Such forms, and the hops whose proposed paths do so, were set aside. At the boundary a lone Ti vacancy's lowest route passes through antisites in r²SCAN. Those weren't sought systematically beside the guest, so the guest's barrier may be too high, and its values don't compare with that vacancy's.", "r²SCAN": -0.96, "PBEsol": -0.93, "RPBE": -0.88}, {"member": "(113) twin boundary", "note": "For Zr in place of Ti, with one Ti vacancy, at the boundary: its highest hop along [1-10] moves 4 atoms at once, by 9.2 Å in all, in a cell only 8.3 Å wide, so its barrier may depend on that width. At the boundary a lone Ti vacancy's lowest route passes through antisites in r²SCAN. Those weren't sought systematically beside the guest, so the guest's barrier may be too high, and its values don't compare with that vacancy's.", "r²SCAN": -2.73, "PBEsol": -2.28, "RPBE": -2.2}], "agreement": {"margin": 0.05, "all methods": {"on_each_member's_sign": {"agree": 3, "disagree": 0}, "on_each_pair's_order": {"agree": 3, "disagree": 0}}, "PBEsol against r²SCAN": {"on_each_member's_sign": {"agree": 3, "disagree": 0}, "on_each_pair's_order": {"agree": 3, "disagree": 0}, "mean_difference": 0.2, "mean_absolute_difference_as_percent_of_the_mean_size": 14.1, "mean_absolute_difference_in_changes_between_members_as_percent_of_their_mean_size": 19.4}, "RPBE against r²SCAN": {"on_each_member's_sign": {"agree": 3, "disagree": 0}, "on_each_pair's_order": {"agree": 3, "disagree": 0}, "mean_difference": 0.243, "mean_absolute_difference_as_percent_of_the_mean_size": 17.2, "mean_absolute_difference_in_changes_between_members_as_percent_of_their_mean_size": 20.7}}}]}